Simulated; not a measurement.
{"formula": "Nb3AtBr7", "space_group": "P3m1", "property": "a calculation that gave no result", "of": {"calculation": "magnetocrystalline anisotropy", "settings": {"functional": "r2SCAN", "self-consistent": false}}, "method": {"name": "magnetocrystalline anisotropy, for the crystal as relaxed in r²SCAN+rVV10", "program": "dft"}, "notes": ["The remaining notes are on the crystal's structure and ground state.", "Nearly all the compounds of At from which the hull is built are copies of like elements' compounds, so a missing competing phase is likelier than usual.", "Spin–orbit coupling, left out unless a result names it, is strong in At. In our r²SCAN tests it raised four astatides' formation energies by 0.2 eV per At atom, lowered KAtF₄'s by as much, and narrowed the astatides' gaps by up to 0.9 eV.", "r²SCAN+rVV10 can choose the wrong magnetic order, or give one to a crystal that really has none."], "caution": "The crystal's structure or ground state is in some doubt; see the notes after the results.", "structure": {"cell": {"a": 7.153, "c": 7.057}, "sites": [["Nb", "3d", 0.1348, 0.8652, 0], ["At", "1a", 0, 0, 0.323], ["Br", "1b", "1/3", "2/3", 0.7963], ["Br", "3d", 0.502, 0.498, 0.1997], ["Br", "3d", 0.8325, 0.1675, 0.7532]], "relaxed_in": "r²SCAN+rVV10", "starting_structure": "a guess, made by putting other elements into another crystal's structure, with its cell estimated from like compounds, by learned potentials and a fit to DFT's volumes"}, "ground_state": {"method": "r²SCAN+rVV10", "program": "dft", "energy_above_hull_meV_per_atom": 14, "magnetic_order": "antiferromagnetic"}, "notes_on_the_results": {"notes": ["The anisotropy is not settled, since the spins' response to spin–orbit coupling could not be solved in second variation. Self-consistent runs, which don't need that response, weren't made.", "The remaining notes are on the crystal's structure and ground state.", "One compound that might be among its lowest competing phases, Nb₆At₁₁ (structure by analogy, space group Pccn, with 68 atoms in its primitive cell), went uncalculated, so the energy above the hull may be too low.", "Where a spin is spread over several atoms, as here, the gap in r²SCAN+rVV10 was typically about half of HSE06's in our tests."]}, "run_times": {"this_calculation": ["r²SCAN single point with force-theorem magnetic anisotropy, stopped by an error (22 atoms, 36 k-points, spin-polarised): 2.6 min on 16 vCPUs (Intel Xeon).", "r²SCAN single point (22 atoms, 36 k-points, spin-polarised): 84 s on 4 vCPUs (Intel Xeon).", "pymatgen, Ewald sums of magnetic dipoles: 1 s on 4 vCPUs (Intel Xeon).", "Together these used 48 vCPU-minutes."]}}